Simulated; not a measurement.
{"series": "Single impacts of Ar at 25 eV on Si(100)-(2×1), with one NH₂ and one H on each dimer, and every NH₂ on the same side of the row, along the normal", "what_changes": "the aim", "about": "These values are gathered from the members' own records, and the series may have further members that aren't given here. A pair of members is compared in the methods that have both. The methods disagree on it if two put it in opposite orders, each by more than any stated margin, and it's otherwise too close to tell if one is within that margin. Signs are counted likewise. A percentage is null where the mean size is within the margin. Agreement between methods doesn't show that they're right.", "quantities": [{"quantity": "the projectile's greatest depth beneath the host's highest atom, in Å", "methods_and_checks": ["Each value is from one trajectory of a neutral atom into a slab at rest, by Born–Oppenheimer dynamics in VASP in the functional that is named. It hasn't been checked against measurements."], "members": [{"member": "a point 0.1 Å from the highest Si atom", "note": "Its own record lists a doubt.", "r²SCAN": -0.82}, {"member": "point 1 of an evenly scattered sequence", "note": "Its own record lists a doubt.", "r²SCAN": 2.44}]}, {"quantity": "the greatest kinetic energy of any of the slab's atoms, in eV", "methods_and_checks": ["Each value is from one trajectory of a neutral atom into a slab at rest, by Born–Oppenheimer dynamics in VASP in the functional that is named. It hasn't been checked against measurements."], "members": [{"member": "a point 0.1 Å from the highest Si atom", "note": "Its own record lists a doubt.", "r²SCAN": 11.97}, {"member": "point 1 of an evenly scattered sequence", "note": "Its own record lists a doubt.", "r²SCAN": 11.07}]}, {"quantity": "the potential energy at the step with the greatest force on the projectile, in eV", "methods_and_checks": ["Single points in VASP on structures from one r²SCAN trajectory for each member, counted from the slab at rest and the projectile far away. All the methods share those structures, and what an impact leaves is partly chance, so their agreement doesn't make a jump between members a trend. No such energy has been checked against a measurement."], "members": [{"member": "a point 0.1 Å from the highest Si atom", "note": "Its own record lists a doubt.", "r²SCAN": 7.77, "r²SCAN+rVV10": 7.66, "PBEsol": 7.23, "RPBE": 7.99}, {"member": "point 1 of an evenly scattered sequence", "note": "Its own record lists a doubt.", "r²SCAN": 13.71, "r²SCAN+rVV10": 13.52, "PBEsol": 12.81, "RPBE": 14.22}], "agreement": {"margin": 0.2, "all methods": {"on_each_member's_sign": {"agree": 2, "disagree": 0}, "on_each_pair's_order": {"agree": 1, "disagree": 0}}, "r²SCAN+rVV10 against r²SCAN": {"on_each_member's_sign": {"agree": 2, "disagree": 0}, "on_each_pair's_order": {"agree": 1, "disagree": 0}, "mean_difference": -0.15, "mean_absolute_difference_as_percent_of_the_mean_size": 1.4, "mean_absolute_difference_in_changes_between_members_as_percent_of_their_mean_size": 1.3}, "PBEsol against r²SCAN": {"on_each_member's_sign": {"agree": 2, "disagree": 0}, "on_each_pair's_order": {"agree": 1, "disagree": 0}, "mean_difference": -0.72, "mean_absolute_difference_as_percent_of_the_mean_size": 6.7, "mean_absolute_difference_in_changes_between_members_as_percent_of_their_mean_size": 6.1}, "RPBE against r²SCAN": {"on_each_member's_sign": {"agree": 2, "disagree": 0}, "on_each_pair's_order": {"agree": 1, "disagree": 0}, "mean_difference": 0.365, "mean_absolute_difference_as_percent_of_the_mean_size": 3.4, "mean_absolute_difference_in_changes_between_members_as_percent_of_their_mean_size": 4.9}}}]}